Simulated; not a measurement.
{"material": "P4₂/mnm IrO₂(100) on Pna2₁ ZnSiN₂(010)", "family": "metals on semiconductors and insulators", "design": {"substrate": "ZnSiN2", "film": "IrO2", "fit": 1}, "method": "One abrupt interface between two stoichiometric slabs in vacuum, at 0 K, with the film strained to the substrate. Indices are on the axes of each space group's standard setting. Each crystal was relaxed beforehand in r²SCAN+rVV10 in VASP. The learned potential PET-MAD ranked its faces and endings, and with D3 chose the arrangement, and but for magnetic metals and some other magnets set the film's thinning and inner displacements and each slab's far face, which DFT holds as they are. r²SCAN+rVV10 in our DFT code (PAW, 480 eV, dipole correction) relaxed up to 6 Å on each side of the interface, and the same atoms of each slab alone, for up to three pairs of endings. The values are those of the pair with the highest work of separation less the cost of its two cuts, which is the potential's less what the bare slabs gain in DFT. Band edges are those of the unstrained bulk crystals in HSE06, plus any spin–orbit shift from r²SCAN in VASP, lined up by the atoms' potentials in each slab's middle, and followed to the interface along any field there.", "check_against_measurements": {"summary": "The barriers were compared with published measurements on 249 pairs, whatever face was measured and with a pair's two barriers related by its measured gap, and were 0.45 eV off for electrons and 0.53 for holes (root mean square), with the largest misses on wide gaps. Their differences between two substrates under one metal beat predicting none, though for electrons only narrowly without the gaps of over 5 eV, but those between two metals on one substrate didn't: they were 0.44 eV off against 0.38, though 70% of those measured at 0.2 eV or more had the right sign. The works were compared with those of 62 pairs, mostly from liquid drops on ceramics or glass and then raised by 28% (the median by which the solid metals' calculated surface energies exceed their liquids' measured surface tensions), and were 0.76 J/m² too high on average, most of all on nitrides, SiC and diamond, and their differences were worse than predicting none (1.04 against 0.54 J/m²). The dipole is unchecked. Where two metals' barriers were calculated to differ by 0.65 eV or more, the measured difference was typically a third of that, so a ranking of metals is the calculation's, and may not hold in real contacts. The 25 electron barriers that were calculated at 0.6 eV or less, with 1.5 eV or more for holes, were 0.5 eV too low on average. About a fifth of the library was added after this comparison: most of its magnets, ordered alloys and semimetals, every crystal of over 24 atoms, and those with Pr, Nd or a noble gas. Eleven electron barriers with those metals, seven of them Cr's, were then 0.77 eV off, or 0.43 without Cr on BN, which was 2.2 eV too low. Three more were stopped unfinished.", "properties": {"electron barrier": {"bar": "missed, with an error in a change of substrate of 0.63 eV, against a bar of 0.40 and 1.31 for predicting no change", "least_change_taken_as_resolved": "0.65 eV"}, "hole barrier": {"bar": "missed, with an error in a change of substrate of 0.80 eV, against a bar of 0.40 and 1.71 for predicting no change", "least_change_taken_as_resolved": "0.8 eV"}}, "failed": {"a barrier's change between two metals on one substrate": "an error of 0.44 eV, against a bar of 0.40 and 0.38 for predicting no change", "work of separation": "an error in a change of 1.04 J/m², against a bar of 0.45 and 0.54 for predicting no change"}}, "known_limit": "Against measurements of liquid metals on crystals with a gap, this method's works of separation did worse than predicting no change. They are those of ideal, clean faces, and can be many times the measured ones, above all on diamond, SiC and nitrides.", "warnings": ["Nothing tests how far the two crystals would react in time, or whether this interface could be grown. Other faces, endings or oxygen contents can give very different values."], "substrate": {"formula": "ZnSiN2", "space_group": "Pna2_1", "lattice_lengths_A": [5.229, 6.244, 5.019], "face": "(010)", "cells_in_the_ending": 1, "outer_planes_before_relaxing": "ZnSiN, N at 0.3 Å, ZnSiN at 1.7 Å, N at 1.9 Å", "on_the_relaxed_bare_face": "each element's outermost atom lies at a depth of 0.0 Å for N, 0.3 Å for Zn and 0.5 Å for Si", "hse06_gap_eV": 4.88, "r2scan_rvv10_gap_without_spin_orbit_coupling_eV": 3.86, "spin_orbit_coupling_included": true, "bare_ionisation_energy_eV": 7.25, "bare_electron_affinity_eV": 2.37}, "film": {"formula": "IrO2", "space_group": "P4_2/mnm", "lattice_lengths_A": [4.47, 4.47, 3.159], "face": "(100)", "cells_in_the_ending": 1, "outer_planes_before_relaxing": "O, Ir at 0.9 Å, O at 1.7 Å, O at 2.2 Å", "on_the_relaxed_bare_face": "each element's outermost atom lies at a depth of 0.0 Å for O and 0.9 Å for Ir", "note": "The lattice lengths are the unstrained crystal's, and the bare levels the strained film's.", "bare_work_function_eV": 6.07}, "fit": "6 cells of IrO₂(100) on 3 of ZnSiN₂(010), with [01-1] along [100], in 78.7 Å² and 252 atoms; the film is strained by −2.7% and −4.5% in the plane and +4.8% along its normal", "values": {"electron_barrier_eV": 2.83, "hole_barrier_eV": 2.05, "work_of_separation_J_per_m2": 2.35, "shortest_distance_across_A": 1.47, "interface_dipole_eV": 0.87}, "standard_errors": {"work_of_separation_J_per_m2": 0.05, "electron_barrier_eV": 0.12, "hole_barrier_eV": 0.12, "interface_dipole_eV": 0.14}, "definitions": {"electron_barrier_eV": "The substrate's conduction edge less the Fermi level.", "hole_barrier_eV": "The Fermi level less the substrate's valence edge.", "work_of_separation_J_per_m2": "The energy to part the interface into two relaxed slabs, with the film still strained.", "shortest_distance_across_A": "The shortest distance between an atom of the substrate and one of the film.", "interface_dipole_eV": "How far joining raises the film's levels against the substrate's, from where a common vacuum level puts them.", "standard_errors": "Rough allowances for tied endings, a field in a slab, charge in r²SCAN's bands or a semimetal's gap on the k-mesh. They aren't statistical, and leave out the method's own error."}, "search": ["the learned potential PET-MAD, with D3's dispersion, relaxed 64 placings of 2 pairs of endings, and has a work of separation of 2.11 J/m² for this one", "ZnSiN₂ ends, before relaxing and in one cell of its face, in ZnSiN, N at 0.3 Å, ZnSiN at 1.7 Å, N at 1.9 Å", "IrO₂ ends, before relaxing and in one cell of its face, in O, Ir at 0.9 Å, O at 1.7 Å, O at 2.2 Å"], "other_endings": ["in the same DFT with ZnSiN₂ ending in another arrangement of the same planes, which ranks 0.01 J/m² behind: electron barrier 3.07 eV, hole barrier 1.81 eV, dipole +0.60 eV and work of separation 2.25 J/m², with a bare ionisation energy of 7.28 eV for ZnSiN₂ and O–N nearest across (its joined cell's furthest atom, of O, moved 0.65 Å)", "another pair of endings ties with the first, in this ranking or in the potential's alone, so its values could have come first"], "bonding": "shortest distance across 1.47 Å (O–N, the film's atom first); contacts within 1.17 times their covalent radii and 0.7 Å of both atoms' shortest: O–N 1.3 per nm² at 1.47 Å, O–Si 3.8 per nm² at 1.65–1.71 Å, O–Zn 2.5 per nm² at 1.86–1.92 Å, Ir–N 5.1 per nm² at 1.99–2.29 Å, Ir–Zn 1.3 per nm² at 2.47 Å", "structure": {"cell_A": [[0.0, 5.229, 0.0], [-15.056, 0.0, 0.0], [0.0, 0.0, 46.08]], "symbols": "N Zn Si N N Si Zn N N Zn Si N N Si Zn N N Zn Si N N Si Zn N N Zn Si N N Si Zn N N Zn Si N N Si Zn N N Zn Si N N Si Zn N N Zn Si N N Si Zn N N Zn Si N N Si Zn N N Zn Si N N Si Zn N N Zn Si N N Si Zn N N Zn Si N N Si Zn N N Zn Si N N Si Zn N N Zn Si N N Si Zn N N Zn Si N N Si Zn N N Zn Si N N Si Zn N N Zn Si N N Si Zn N N Zn Si N N Si Zn N N Zn Si N N Si Zn N O Ir O O Ir O O Ir O O Ir O O Ir O O Ir O O Ir O O Ir O O Ir O O Ir O O Ir O O Ir O O Ir O O Ir O O Ir O O Ir O O Ir O O Ir O O Ir O O Ir O O Ir O O Ir O O Ir O O Ir O O Ir O O Ir O O Ir O O Ir O O Ir O O Ir O O Ir O O Ir O O Ir O O Ir O O Ir O O Ir O", "substrate_atoms": 144, "positions_from_the_learned_potential_A": [[-9.29, 2.89, 6.89], [-10.14, 4.56, 7.2], [-7.75, 3.15, 7.37], [-7.03, 4.67, 7.27], [-7.03, 2.05, 8.46], [-7.54, 0.39, 8.63], [-10.04, 2.13, 8.57], [-9.27, 0.28, 8.8], [-6.76, 4.96, 10.05], [-7.53, 3.07, 10.24], [-5.02, 4.85, 10.22], [-9.56, 3.17, 10.36], [-9.56, 0.56, 11.6], [-5.02, 2.23, 11.76], [-7.53, 0.44, 11.78], [-6.76, 2.32, 11.93], [-9.27, 2.91, 13.16], [-10.04, 4.79, 13.32], [-7.53, 2.99, 13.33], [-7.05, 4.67, 13.49], [-7.05, 2.05, 14.72], [-7.53, 0.38, 14.89], [-10.04, 2.18, 14.89], [-9.27, 0.29, 15.05], [-6.76, 4.94, 16.28], [-7.53, 3.05, 16.44], [-5.02, 4.85, 16.45], [-9.56, 3.18, 16.62], [-9.56, 0.56, 17.84], [-5.02, 2.23, 18.01], [-7.53, 0.44, 18.01], [-6.76, 2.32, 18.17], [-9.28, 2.96, 19.4], [-10.03, 4.87, 19.61], [-7.54, 3.02, 19.56], [-7.09, 4.7, 19.72], [-7.03, 2.1, 20.96], [-7.54, 0.45, 21.11], [-10.04, 2.42, 21.2], [-9.28, 0.54, 21.33], [-6.76, 4.94, 22.45], [-7.57, 3.13, 22.71], [-5.03, 4.6, 22.53], [-9.52, 3.56, 22.88], [-9.6, 1.16, 24.21], [-4.94, 1.83, 23.99], [-7.5, 0.51, 24.21], [-6.62, 2.31, 24.3], [-4.27, 2.89, 6.89], [-5.12, 4.56, 7.2], [-2.73, 3.15, 7.37], [-2.02, 4.67, 7.27], [-2.02, 2.05, 8.46], [-2.52, 0.39, 8.63], [-5.03, 2.13, 8.57], [-4.25, 0.28, 8.8], [-1.75, 4.96, 10.05], [-2.51, 3.07, 10.24], [-0.0, 4.85, 10.22], [-4.55, 3.17, 10.36], [-4.54, 0.56, 11.6], [-0.0, 2.23, 11.76], [-2.51, 0.44, 11.78], [-1.74, 2.32, 11.93], [-4.25, 2.91, 13.16], [-5.02, 4.79, 13.32], [-2.51, 2.99, 13.33], [-2.03, 4.67, 13.49], [-2.03, 2.05, 14.72], [-2.51, 0.38, 14.89], [-5.02, 2.18, 14.89], [-4.25, 0.29, 15.05], [-1.74, 4.94, 16.28], [-2.51, 3.05, 16.44], [-0.0, 4.85, 16.45], [-4.54, 3.18, 16.62], [-4.54, 0.56, 17.84], [-0.0, 2.23, 18.01], [-2.51, 0.44, 18.01], [-1.74, 2.32, 18.17], [-4.24, 2.87, 19.4], [-5.04, 4.74, 19.49], [-2.5, 2.94, 19.58], [-1.99, 4.61, 19.67], [-2.03, 1.95, 20.96], [-2.49, 0.26, 21.07], [-5.0, 2.0, 21.03], [-4.23, 0.12, 21.18], [-1.69, 4.74, 22.42], [-2.46, 2.85, 22.79], [-15.04, 4.67, 22.76], [-4.5, 2.93, 22.73], [-4.52, 0.22, 23.86], [-0.03, 1.99, 24.29], [-2.6, 0.16, 23.99], [-1.73, 2.02, 24.49], [-14.31, 2.89, 6.89], [-0.1, 4.56, 7.2], [-12.77, 3.15, 7.37], [-12.05, 4.67, 7.27], [-12.05, 2.05, 8.46], [-12.56, 0.39, 8.63], [-0.01, 2.13, 8.57], [-14.29, 0.28, 8.8], [-11.78, 4.96, 10.05], [-12.55, 3.07, 10.24], [-10.04, 4.85, 10.22], [-14.58, 3.17, 10.36], [-14.58, 0.56, 11.6], [-10.04, 2.23, 11.76], [-12.55, 0.44, 11.78], [-11.78, 2.32, 11.93], [-14.29, 2.91, 13.16], [-15.06, 4.79, 13.32], [-12.55, 2.99, 13.33], [-12.07, 4.67, 13.49], [-12.07, 2.05, 14.72], [-12.55, 0.38, 14.89], [-15.06, 2.18, 14.89], [-14.29, 0.29, 15.05], [-11.78, 4.94, 16.28], [-12.55, 3.05, 16.44], [-10.04, 4.85, 16.45], [-14.58, 3.18, 16.62], [-14.58, 0.56, 17.84], [-10.04, 2.23, 18.01], [-12.55, 0.44, 18.01], [-11.78, 2.32, 18.17], [-14.29, 2.88, 19.42], [-15.03, 4.77, 19.59], [-12.55, 3.03, 19.57], [-12.07, 4.71, 19.75], [-12.08, 2.12, 20.98], [-12.54, 0.42, 21.16], [-0.01, 2.08, 21.13], [-14.26, 0.2, 21.38], [-11.74, 5.13, 22.55], [-12.54, 2.96, 22.75], [-10.04, 0.01, 22.79], [-14.6, 2.97, 22.9], [-14.57, 0.29, 24.27], [-10.07, 2.88, 24.36], [-12.61, 5.05, 24.32], [-11.77, 3.16, 24.58], [-6.62, 0.59, 39.19], [-7.56, 1.91, 38.16], [-5.76, 1.82, 37.3], [-8.23, 1.01, 36.59], [-7.53, 4.57, 35.8], [-6.81, 2.95, 34.94], [-6.8, 0.34, 34.29], [-7.54, 1.95, 33.44], [-5.77, 1.8, 32.57], [-8.28, 0.93, 31.96], [-7.55, 4.54, 31.09], [-6.83, 2.91, 30.26], [-6.8, 0.32, 29.61], [-7.56, 1.91, 28.74], [-5.72, 2.02, 28.04], [-8.25, 0.97, 27.15], [-7.66, 4.55, 26.31], [-6.79, 2.87, 25.65], [-9.13, 2.33, 39.19], [-10.07, 3.65, 38.16], [-8.27, 3.57, 37.3], [-10.74, 2.75, 36.59], [-10.04, 1.08, 35.8], [-9.31, 4.69, 34.94], [-9.31, 2.08, 34.29], [-10.04, 3.69, 33.44], [-8.28, 3.54, 32.57], [-10.79, 2.67, 31.96], [-10.06, 1.03, 31.09], [-9.36, 4.6, 30.26], [-9.33, 1.94, 29.58], [-10.07, 3.54, 28.74], [-8.27, 3.55, 28.05], [-10.72, 2.42, 27.17], [-10.06, 0.69, 26.27], [-9.45, 3.96, 25.51], [-14.15, 0.59, 39.19], [-0.03, 1.91, 38.16], [-13.28, 1.82, 37.3], [-0.7, 1.01, 36.59], [-0.0, 4.57, 35.8], [-14.33, 2.95, 34.94], [-14.33, 0.34, 34.29], [-0.01, 1.95, 33.44], [-13.3, 1.8, 32.57], [-0.75, 0.93, 31.96], [-15.06, 4.56, 31.1], [-14.34, 2.93, 30.25], [-14.35, 0.3, 29.56], [-15.05, 1.96, 28.72], [-13.27, 1.76, 27.93], [-0.69, 1.0, 27.16], [-0.03, 4.58, 26.28], [-14.38, 2.78, 25.55], [-11.64, 4.07, 39.19], [-12.58, 0.17, 38.16], [-10.77, 0.08, 37.3], [-13.25, 4.49, 36.59], [-12.55, 2.82, 35.8], [-11.82, 1.2, 34.94], [-11.82, 3.82, 34.29], [-12.55, 0.21, 33.44], [-10.79, 0.06, 32.57], [-13.3, 4.41, 31.96], [-12.57, 2.78, 31.09], [-11.85, 1.13, 30.25], [-11.86, 3.7, 29.55], [-12.57, 0.11, 28.71], [-10.73, 5.18, 27.95], [-13.24, 4.32, 27.11], [-12.51, 2.61, 26.34], [-11.9, 0.82, 25.73], [-1.6, 2.33, 39.19], [-2.54, 3.65, 38.16], [-0.74, 3.57, 37.3], [-3.21, 2.75, 36.59], [-2.51, 1.08, 35.8], [-1.79, 4.69, 34.94], [-1.78, 2.08, 34.29], [-2.52, 3.69, 33.44], [-0.75, 3.54, 32.57], [-3.26, 2.67, 31.96], [-2.5, 1.11, 31.1], [-1.75, 4.75, 30.26], [-1.78, 2.16, 29.58], [-2.46, 3.83, 28.75], [-0.67, 3.65, 27.91], [-3.17, 2.95, 27.23], [-2.43, 1.34, 26.33], [-1.91, 4.76, 25.67], [-4.11, 4.07, 39.19], [-5.05, 0.17, 38.16], [-3.25, 0.08, 37.3], [-5.72, 4.49, 36.59], [-5.02, 2.82, 35.8], [-4.3, 1.2, 34.94], [-4.29, 3.82, 34.29], [-5.03, 0.21, 33.44], [-3.26, 0.06, 32.57], [-5.77, 4.41, 31.96], [-5.02, 2.84, 31.09], [-4.26, 1.25, 30.26], [-4.28, 3.9, 29.58], [-5.01, 0.33, 28.76], [-3.21, 0.28, 27.91], [-5.88, 4.75, 27.2], [-5.03, 3.13, 26.6], [-4.19, 1.86, 25.47]], "relaxed_positions_A": [[-9.29, 2.89, 6.89], [-10.14, 4.56, 7.2], [-7.75, 3.15, 7.37], [-7.03, 4.67, 7.27], [-7.03, 2.05, 8.46], [-7.54, 0.39, 8.63], [-10.04, 2.13, 8.57], [-9.27, 0.28, 8.8], [-6.76, 4.96, 10.05], [-7.53, 3.07, 10.24], [-5.02, 4.85, 10.22], [-9.56, 3.17, 10.36], [-9.56, 0.56, 11.6], [-5.02, 2.23, 11.76], [-7.53, 0.44, 11.78], [-6.76, 2.32, 11.93], [-9.27, 2.91, 13.16], [-10.04, 4.79, 13.32], [-7.53, 2.99, 13.33], [-7.05, 4.67, 13.49], [-7.05, 2.05, 14.72], [-7.53, 0.38, 14.89], [-10.04, 2.18, 14.89], [-9.27, 0.29, 15.05], [-6.76, 4.94, 16.28], [-7.53, 3.05, 16.44], [-5.02, 4.85, 16.45], [-9.56, 3.18, 16.62], [-9.56, 0.56, 17.84], [-5.02, 2.23, 18.01], [-7.53, 0.44, 18.01], [-6.76, 2.32, 18.17], [-9.28, 2.96, 19.4], [-10.03, 4.87, 19.62], [-7.54, 3.02, 19.57], [-7.09, 4.7, 19.72], [-7.03, 2.09, 20.97], [-7.54, 0.44, 21.11], [-10.03, 2.43, 21.21], [-9.27, 0.55, 21.34], [-6.76, 4.91, 22.45], [-7.56, 3.1, 22.73], [-5.04, 4.57, 22.54], [-9.51, 3.58, 22.91], [-9.61, 1.19, 24.22], [-4.94, 1.79, 24.02], [-7.57, 0.49, 24.17], [-6.63, 2.24, 24.33], [-4.27, 2.89, 6.89], [-5.12, 4.56, 7.2], [-2.73, 3.15, 7.37], [-2.02, 4.67, 7.27], [-2.02, 2.05, 8.46], [-2.52, 0.39, 8.63], [-5.03, 2.13, 8.57], [-4.25, 0.28, 8.8], [-1.75, 4.96, 10.05], [-2.51, 3.07, 10.24], [-0.0, 4.85, 10.22], [-4.55, 3.17, 10.36], [-4.54, 0.56, 11.6], [-0.0, 2.23, 11.76], [-2.51, 0.44, 11.78], [-1.74, 2.32, 11.93], [-4.25, 2.91, 13.16], [-5.02, 4.79, 13.32], [-2.51, 2.99, 13.33], [-2.03, 4.67, 13.49], [-2.03, 2.05, 14.72], [-2.51, 0.38, 14.89], [-5.02, 2.18, 14.89], [-4.25, 0.29, 15.05], [-1.74, 4.94, 16.28], [-2.51, 3.05, 16.44], [-0.0, 4.85, 16.45], [-4.54, 3.18, 16.62], [-4.54, 0.56, 17.84], [-0.0, 2.23, 18.01], [-2.51, 0.44, 18.01], [-1.74, 2.32, 18.17], [-4.24, 2.86, 19.4], [-5.04, 4.73, 19.49], [-2.5, 2.94, 19.58], [-1.99, 4.6, 19.68], [-2.03, 1.95, 20.96], [-2.49, 0.26, 21.08], [-4.99, 1.99, 21.04], [-4.23, 0.1, 21.19], [-1.68, 4.73, 22.42], [-2.47, 2.86, 22.8], [-15.04, 4.68, 22.76], [-4.51, 2.91, 22.76], [-4.52, 0.17, 23.89], [-0.03, 2.03, 24.3], [-2.58, 0.17, 24.0], [-1.73, 2.06, 24.5], [-14.31, 2.89, 6.89], [-0.1, 4.56, 7.2], [-12.77, 3.15, 7.37], [-12.05, 4.67, 7.27], [-12.05, 2.05, 8.46], [-12.56, 0.39, 8.63], [-0.01, 2.13, 8.57], [-14.29, 0.28, 8.8], [-11.78, 4.96, 10.05], [-12.55, 3.07, 10.24], [-10.04, 4.85, 10.22], [-14.58, 3.17, 10.36], [-14.58, 0.56, 11.6], [-10.04, 2.23, 11.76], [-12.55, 0.44, 11.78], [-11.78, 2.32, 11.93], [-14.29, 2.91, 13.16], [-15.06, 4.79, 13.32], [-12.55, 2.99, 13.33], [-12.07, 4.67, 13.49], [-12.07, 2.05, 14.72], [-12.55, 0.38, 14.89], [-15.06, 2.18, 14.89], [-14.29, 0.29, 15.05], [-11.78, 4.94, 16.28], [-12.55, 3.05, 16.44], [-10.04, 4.85, 16.45], [-14.58, 3.18, 16.62], [-14.58, 0.56, 17.84], [-10.04, 2.23, 18.01], [-12.55, 0.44, 18.01], [-11.78, 2.32, 18.17], [-14.28, 2.89, 19.42], [-15.03, 4.78, 19.59], [-12.55, 3.03, 19.57], [-12.07, 4.71, 19.75], [-12.07, 2.13, 20.99], [-12.54, 0.44, 21.16], [-0.01, 2.09, 21.14], [-14.26, 0.22, 21.38], [-11.75, 5.13, 22.56], [-12.52, 2.99, 22.76], [-10.05, 0.02, 22.8], [-14.58, 2.99, 22.9], [-14.57, 0.32, 24.27], [-10.04, 2.92, 24.41], [-12.62, 5.1, 24.32], [-11.75, 3.23, 24.61], [-6.63, 0.61, 39.19], [-7.57, 1.93, 38.16], [-5.77, 1.84, 37.3], [-8.24, 1.03, 36.59], [-7.54, 4.59, 35.8], [-6.81, 2.97, 34.94], [-6.81, 0.36, 34.29], [-7.54, 1.97, 33.44], [-5.78, 1.82, 32.57], [-8.29, 0.95, 31.96], [-7.55, 4.56, 31.08], [-6.83, 2.94, 30.23], [-6.78, 0.35, 29.6], [-7.57, 1.91, 28.69], [-5.72, 2.04, 28.01], [-8.26, 0.91, 27.13], [-7.53, 4.53, 26.33], [-6.82, 2.74, 25.7], [-9.14, 2.35, 39.19], [-10.08, 3.67, 38.16], [-8.27, 3.59, 37.3], [-10.75, 2.77, 36.59], [-10.05, 1.1, 35.8], [-9.32, 4.71, 34.94], [-9.32, 2.1, 34.29], [-10.05, 3.71, 33.44], [-8.29, 3.56, 32.57], [-10.8, 2.69, 31.96], [-10.07, 1.05, 31.08], [-9.35, 4.64, 30.23], [-9.33, 1.98, 29.56], [-10.07, 3.57, 28.71], [-8.27, 3.56, 27.99], [-10.74, 2.48, 27.18], [-10.09, 0.77, 26.29], [-9.39, 4.04, 25.54], [-14.16, 0.61, 39.19], [-0.04, 1.93, 38.16], [-13.29, 1.84, 37.3], [-0.71, 1.03, 36.59], [-0.01, 4.59, 35.8], [-14.34, 2.97, 34.94], [-14.34, 0.36, 34.29], [-0.02, 1.97, 33.44], [-13.31, 1.82, 32.57], [-0.76, 0.95, 31.96], [-15.06, 4.58, 31.1], [-14.34, 2.96, 30.24], [-14.35, 0.34, 29.57], [-15.06, 1.98, 28.72], [-13.28, 1.79, 27.93], [-0.68, 1.03, 27.17], [-0.02, 4.61, 26.29], [-14.38, 2.82, 25.57], [-11.65, 4.1, 39.19], [-12.59, 0.19, 38.16], [-10.78, 0.1, 37.3], [-13.26, 4.51, 36.59], [-12.56, 2.84, 35.8], [-11.83, 1.22, 34.94], [-11.83, 3.84, 34.29], [-12.56, 0.23, 33.44], [-10.8, 0.08, 32.57], [-13.31, 4.43, 31.96], [-12.57, 2.81, 31.09], [-11.86, 1.16, 30.24], [-11.86, 3.75, 29.56], [-12.58, 0.14, 28.71], [-10.76, 5.23, 27.95], [-13.25, 4.35, 27.12], [-12.52, 2.66, 26.35], [-11.96, 0.87, 25.76], [-1.61, 2.35, 39.19], [-2.55, 3.67, 38.16], [-0.75, 3.59, 37.3], [-3.22, 2.77, 36.59], [-2.52, 1.1, 35.8], [-1.8, 4.71, 34.94], [-1.79, 2.1, 34.29], [-2.53, 3.71, 33.44], [-0.76, 3.56, 32.57], [-3.27, 2.69, 31.96], [-2.51, 1.13, 31.1], [-1.76, 4.77, 30.26], [-1.78, 2.18, 29.59], [-2.47, 3.85, 28.74], [-0.67, 3.67, 27.92], [-3.15, 2.99, 27.21], [-2.43, 1.36, 26.34], [-1.9, 4.78, 25.69], [-4.12, 4.1, 39.19], [-5.06, 0.19, 38.16], [-3.26, 0.1, 37.3], [-5.73, 4.51, 36.59], [-5.03, 2.84, 35.8], [-4.31, 1.22, 34.94], [-4.3, 3.84, 34.29], [-5.04, 0.23, 33.44], [-3.27, 0.08, 32.57], [-5.78, 4.43, 31.96], [-5.03, 2.86, 31.08], [-4.26, 1.28, 30.27], [-4.28, 3.93, 29.59], [-4.99, 0.36, 28.75], [-3.19, 0.32, 27.94], [-5.8, 4.78, 27.2], [-5.02, 3.15, 26.56], [-4.19, 1.81, 25.5]], "largest_force_eV_per_A": 0.134}, "run_times": ["structure search with the learned potential PET-MAD and D3 (252 atoms): 1,134 s on 16 vCPUs (AMD EPYC).", "r²SCAN+rVV10 potentials and edges of a bulk crystal in our DFT code (16 atoms): 5 s on 16 vCPUs (AMD EPYC).", "HSE06 band edges of a bulk crystal in our DFT code (16 atoms): 12 s on 16 vCPUs (Intel Xeon).", "r²SCAN+rVV10 relaxation of a slab in our DFT code, 5 runs (108 to 252 atoms): 109 to 3,037 s each on 16 vCPUs (AMD EPYC, Intel Xeon).", "r²SCAN+rVV10 single point of a slab in our DFT code, 5 runs (108 to 252 atoms): 72 to 360 s each on 16 vCPUs (AMD EPYC)."]}